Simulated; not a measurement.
{"property": "how strain changes a point defect's energies", "host": "monoclinic ZrO2", "formula": "ZrO2", "defect": "an interstitial C", "symbol": "C_i", "method": "Plane-wave PAW DFT, in a supercell of 144 sites with one k-point away from Γ, Gaussian smearing of 0.01 eV and no symmetry, at 0 K and without vibrations, dispersion or spin–orbit coupling. Each charge starts from its own lowest site, structure and spin, which a search of many sites, rebonded shapes and random moves had found in r²SCAN and HSE06, without strain. HSE06 relaxed the atoms to 0.005 eV/Å without strain, and to 0.01 at each strain of the series. DD-r²SCAN and r²SCAN each moved the atoms again, without strain. Each method has its own lattice and elastic constants, and its cutoff's middle is 510 eV in HSE06, 570 eV in DD-r²SCAN and 570 eV in r²SCAN. DD-r²SCAN is a dielectric-dependent global hybrid on r²SCAN, whose 20.6% of exact exchange is the inverse of r²SCAN's optical permittivity. Each relaxed cell was searched for lower electronic states. A strained one starts from the unstrained structure and magnetic order, so another form may come lower under strain. Dipoles come from the stress less the perfect supercell's, averaged over the defect's own symmetry. Charged formation energies have Kumagai and Oba's correction, with r²SCAN's static permittivity and its slope in the strain. Their dipoles take the band edge's own slope, in place of the program's estimated offset.", "known_error": "Against measurements, and as a share of their mean size, HSE06 missed the volumes of 12 dopants in Si, Ge, GaAs and diamond by 20% on average, the pressure shifts of 16 levels in Si, Ge, GaAs and InP by 19%, and the traceless dipoles of 6 defects in Si and diamond by 26%, with every clear sign right. Most of those levels' shifts are largely the band's own. No other host was checked, and so no oxide or nitride.", "definitions": "Strain and stress are positive in tension. The conventional cell's a lies along x and its b in the plane of x and y, and tensors are listed as xx, yy, zz, yz, xz and xy. The elastic dipole is minus the formation energy's slope in the strain, with the atoms' chemical potentials fixed. The relaxation volume is that energy's slope in the pressure, where 1 Å³ is 6.24 meV/GPa. It's the crystal's change of volume at a fixed number of sites. An atom's listed neighbours are only its nearest, and may leave out bonds that are over about a tenth longer. A charged defect's values depend on where its electrons go, and have the Fermi level tied to the valence band's top unless they name the conduction band. Where a strain splits either edge, dipoles and slopes take its mean, while the series takes the highest valence state and the lowest conduction one. Under biaxial strain the crystal is a film on the named plane with a free face, and under uniaxial stress a bar along the named direction with free sides, both by linear elasticity. The values hold only for the printed form and its copies under the host's symmetry. Any form on an unlike site or along an unlike bond wasn't strained, though it can lie close in energy and have slopes of the other sign.", "notes": ["By the search it can also take the charge -4 and -2, at which it wasn't strained."], "host_crystal": {"space_group": "P2_1/c", "a_b_c_Å": {"HSE06": [5.15, 5.197, 5.323], "DD-r²SCAN": [5.135, 5.199, 5.305], "r²SCAN": [5.153, 5.225, 5.33]}, "β_in_HSE06_degrees": 99.6, "volume_per_atom_Å3": {"HSE06": 11.71, "DD-r²SCAN": 11.65, "r²SCAN": 11.8}, "bulk_modulus_GPa": {"HSE06": 203, "DD-r²SCAN": 185, "r²SCAN": 176}, "elastic_constants_in_HSE06_GPa": {"C11": 344, "C12": 177, "C13": 107, "C15": 45, "C22": 393, "C23": 170, "C25": -6, "C33": 293, "C35": 1, "C44": 87, "C46": -10, "C55": 92, "C66": 130}, "band_gap_eV": {"HSE06": 5.3, "DD-r²SCAN": 6.02, "r²SCAN": 4.15}, "gap_under_pressure_meV_per_GPa": {"HSE06": -3.6, "DD-r²SCAN": 1.9, "r²SCAN": 0.8}, "dipole_to_add_per_unit_charge_for_the_conduction_band_in_HSE06_eV": [0.1, 3.7, -3.5, 0.0, -2.1, 0.0]}, "states": [{"charge": 4, "net_spin_μB": 0, "structure_in_HSE06": {"point_group_within_0.1_Å": "1", "in_words": "One C lies between the sites, with 3 O at 1.27 to 1.28 Å. The host's other largest moves are O by 0.86 Å, O by 0.75 Å and Zr by 0.45 Å.", "nearest_atoms_Å": ["C 0.00 0.00 0.00", "O 0.30 1.24 0.02", "O 0.02 -0.58 -1.14", "O -0.23 -0.74 1.01", "Zr 2.11 0.56 -1.18"]}, "Bader_charges_and_volumes_in_HSE06": "C +2.37 e and 2.5 Å³; the perfect host's O -1.36 e and 12.7 Å³; the perfect host's Zr +2.73 e and 9.8 Å³", "elastic_dipole_eV": {"HSE06": [12.8, 9.8, 27.9, 2.3, -0.2, 0.8], "DD-r²SCAN": [11.9, 10.2, 25.7, 2.4, -0.3, 1.1], "r²SCAN": [12.3, 10.8, 25.0, 2.3, -0.5, 1.0]}, "relaxation_volume_Å3": {"HSE06": 15.5, "DD-r²SCAN": 17.1, "r²SCAN": 17.7}, "relaxation_volume_with_the_Fermi_level_at_the_conduction_band_Å3": {"HSE06": 13.2, "DD-r²SCAN": 18.3, "r²SCAN": 18.2}, "slopes_of_the_formation_energy": {"meV_per_%_of_biaxial_strain": {"(0 0 1)": {"HSE06": 38, "DD-r²SCAN": 38, "r²SCAN": 20}}, "meV_per_%_of_strain_under_uniaxial_stress": {"[1 0 0]": {"HSE06": -53, "DD-r²SCAN": -69, "r²SCAN": -67}}}}, {"charge": 2, "net_spin_μB": 0, "structure_in_HSE06": {"point_group_within_0.1_Å": "1", "in_words": "One C lies between the sites, with 2 O at 1.30 to 1.31 Å and 1 Zr at 2.37 Å. The host's other largest moves are O by 0.46 Å, O by 0.44 Å and Zr by 0.35 Å.", "nearest_atoms_Å": ["C 0.00 0.00 0.00", "O 0.29 0.86 -0.92", "O 0.65 -1.12 -0.20", "Zr -1.25 0.38 1.98", "Zr 2.38 -0.01 -1.11"]}, "Bader_charges_and_volumes_in_HSE06": "C +1.22 e and 6.0 Å³", "elastic_dipole_eV": {"HSE06": [6.2, 12.4, 7.9, -0.2, 1.8, 1.3], "DD-r²SCAN": [5.1, 12.3, 5.6, -0.3, 2.0, 1.3], "r²SCAN": [5.4, 12.0, 5.8, -0.4, 1.9, 1.2]}, "relaxation_volume_Å3": {"HSE06": 5.9, "DD-r²SCAN": 4.2, "r²SCAN": 4.7}, "relaxation_volume_with_the_Fermi_level_at_the_conduction_band_Å3": {"HSE06": 4.7, "DD-r²SCAN": 4.8, "r²SCAN": 5.0}, "slopes_of_the_formation_energy": {"meV_per_%_of_biaxial_strain": {"(0 0 1)": {"HSE06": -104, "DD-r²SCAN": -110, "r²SCAN": -108}}, "meV_per_%_of_strain_under_uniaxial_stress": {"[1 0 0]": {"HSE06": 7, "DD-r²SCAN": 16, "r²SCAN": 11}}}}], "levels": [{"transition": "(+4/+2)", "above_the_valence_band_eV": {"HSE06": 2.47, "DD-r²SCAN": 2.72, "r²SCAN": 1.6}, "growth_of_its_distance_from_the_valence_band_meV_per_GPa": {"HSE06": -30, "DD-r²SCAN": -40, "r²SCAN": -41}, "growth_of_its_distance_from_the_conduction_band_meV_per_GPa": {"HSE06": 26, "DD-r²SCAN": 42, "r²SCAN": 41}}], "agreement_of_the_methods": "Each of the defect's volumes and slopes has 3 methods. Of the 10 that aren't close to zero, they agree on every sign, and their range is a median 27% of the largest size. They agree on the order of the charges' volumes.", "series_in_HSE06": {"hydrostatic_pressure": {"volume_change_%": [-1.5, 0.0, 1.5], "pressure_GPa": [2.91, 0.0, -3.05], "band_gap_eV": [5.294, 5.296, 5.311], "charge_+4": {"change_in_formation_energy_meV": [293, 0, -323], "the_same_at_the_conduction_band_meV": [285, 0, -263], "mean_distance_from_C_to_its_3_nearest_O_Å": [1.273, 1.274, 1.275]}, "charge_+2": {"change_in_formation_energy_meV": [97, 0, -128], "the_same_at_the_conduction_band_meV": [92, 0, -98], "mean_distance_from_C_to_its_2_nearest_O_Å": [1.305, 1.305, 1.306]}, "(+4/+2)_above_the_valence_band_eV": [2.368, 2.466, 2.563]}, "biaxial_strain_on_(0 0 1)": {"strain_%": [-2.0, -1.0, 0.0, 1.0, 2.0], "stress_GPa": [-8.19, -4.09, 0.0, 3.97, 7.74], "volume_change_per_unit_strain": 1.05, "band_gap_eV": [5.553, 5.396, 5.296, 5.226, 5.17], "rise_of_the_valence_top_beyond_its_mean_slope_meV": [-42, -12, 0, -10, -36], "charge_+4": {"change_in_formation_energy_meV": [-284, -99, 0, -1, -79], "the_same_at_the_conduction_band_meV": [744, 301, 0, -282, -584], "mean_distance_from_C_to_its_3_nearest_O_Å": [1.272, 1.273, 1.274, 1.274, 1.275]}, "charge_+2": {"change_in_formation_energy_meV": [172, 88, 0, -112, -242], "the_same_at_the_conduction_band_meV": [686, 287, 0, -252, -494], "mean_distance_from_C_to_its_2_nearest_O_Å": [1.304, 1.304, 1.305, 1.306, 1.306]}, "(+4/+2)_above_the_valence_band_eV": [2.694, 2.559, 2.466, 2.41, 2.384]}, "uniaxial_stress_along_[1 0 0]": {"strain_%": [-1.0, 0.0, 1.0], "stress_GPa": [-2.3, 0.0, 2.43], "volume_change_per_unit_strain": 0.47, "band_gap_eV": [5.296, 5.296, 5.285], "charge_+4": {"change_in_formation_energy_meV": [62, 0, -66], "the_same_at_the_conduction_band_meV": [62, 0, -110], "mean_distance_from_C_to_its_3_nearest_O_Å": [1.274, 1.274, 1.274]}, "charge_+2": {"change_in_formation_energy_meV": [-10, 0, 1], "the_same_at_the_conduction_band_meV": [-10, 0, -21], "mean_distance_from_C_to_its_2_nearest_O_Å": [1.305, 1.305, 1.305]}, "(+4/+2)_above_the_valence_band_eV": [2.43, 2.466, 2.499]}}, "run_times": ["HSE06 relaxation and search for lower states of the perfect supercell, in the DFT code (144 atoms): 37 s on one H200.", "HSE06 relaxation and search for lower states, in the DFT code, 2 runs (145 atoms): 39 to 58 s each on one H200.", "HSE06 relaxations and searches for lower states under strain of the perfect supercell, in the DFT code, 2 runs (144 atoms): 54 to 107 s each on one H100.", "HSE06 relaxations and searches for lower states under strain of the perfect supercell, in the DFT code (144 atoms): 51 s on one H200.", "HSE06 relaxations and searches for lower states under strain, in the DFT code, 2 runs (145 atoms): 201 to 237 s each on one H200.", "DD-r²SCAN relaxation and search for lower states of the perfect supercell, in the DFT code (144 atoms): 49 s on one H200.", "DD-r²SCAN relaxation and search for lower states, in the DFT code, 2 runs (145 atoms): 41 to 45 s each on one H200.", "r²SCAN relaxation and search for lower states of the perfect supercell, in the DFT code (144 atoms): 147 s on 8 vCPUs (AMD EPYC).", "r²SCAN relaxation and search for lower states, in the DFT code, 2 runs (145 atoms): 285 to 544 s each on 8 vCPUs (AMD EPYC)."]}